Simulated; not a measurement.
{"formula": "ZrMn2Ga5", "space_group": "I4/mmm", "property": "magnetic ground state among collinear orders", "method": {"name": "r²SCAN", "program": "dft", "known_error": "On metals of V to Ni other than oxides and halides in our tests, it told rightly whether a magnet has a net moment or is an antiferromagnet in 82 of 96, made strong magnets' net moments 14% too large on average, and gave moments to 13 of 22 that have no magnetic order. Its competing phases and elements may have used any of our builds. Put on one zero, their energies agreed within 0.13 meV per atom in nine of ten, but about one magnetic run in fifty ended in another state."}, "notes": ["The moments are spins alone, and a site's is that within a sphere whose radius is about 0.4 of its atom's shortest bond.", "A label such as Ga2 counts that element's sites, in the structure's order.", "Moments that are too large can reverse the polarisation's sign, as they do in iron.", "In our tests r²SCAN made most magnetic metals' net moments too large, a few by over half. A weak moment can be several times too large, and even a large one may not be real."], "caution": "Some of these results are doubtful; see the notes after them.", "values": {"magnetic_order": "ferromagnetic", "kind_of_order_is_decided_in_this_method": true, "net_moment_μB_per_formula_unit": 6.14, "magnetisation_T": 0.58, "site_moments_μB": {"Zr": -0.06, "Mn": 3.27, "Ga2": -0.07}, "spin_polarisation_at_fermi_level_percent": -24, "list_of_orders": [{"order": "parallel spins", "energy_meV_per_magnetic_atom": 0}, {"order": "spins opposed in none of the Mn–Mn pairs at 2.81 Å, none at 3.96 Å and all at 7.63 Å", "energy_meV_per_magnetic_atom": 8.3}, {"order": "spins opposed in 1/4 of the Mn–Mn pairs at 2.81 Å, half at 3.96 Å and none at 7.63 Å", "energy_meV_per_magnetic_atom": 72}, {"order": "spins opposed in half of the Mn–Mn pairs at 2.81 Å, half at 3.96 Å and all at 7.63 Å", "energy_meV_per_magnetic_atom": 109}, {"order": "spins opposed in all of the Mn–Mn pairs at 2.81 Å, none at 3.96 Å and none at 7.63 Å", "energy_meV_per_magnetic_atom": 249}]}, "structure": {"cell": {"a": 3.962, "c": 15.765}, "sites": [["Zr", "2a", 0, 0, 0], ["Mn", "4e", 0, 0, 0.2419], ["Ga", "2b", 0, 0, 0.5], ["Ga", "8g", 0, 0.5, 0.1375]], "relaxed_in": "r²SCAN", "starting_structure": "a guess, made by putting other elements into a known structure and scaling its cell"}, "ground_state": {"method": "r²SCAN", "program": "dft", "energy_above_hull_meV_per_atom": 5}, "notes_on_the_results": {"notes": ["By their coarse meshes of k-points, the list's energies can be several meV off.", "The polarisation is averaged over about 0.1 eV, and is negative since it favours the minority spin.", "This is the lowest state found from ten collinear starts. The list's distances and energies, per Mn, are from rougher runs with fewer k-points, on the structure relaxed from parallel spins. With the two compared states relaxed and with the full k-points, the best other state lies 7.8 meV per Mn higher. The list leaves out further states, from +144 up."]}}